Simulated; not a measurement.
{"reaction": "RhCl(PF3)2 + NH3 → RhH(NH2)Cl(PF3)2", "what": "Oxidative addition in the gas: the metal inserts into the N–H bond of NH3.", "about": "One reaction of two uncharged molecules in the gas. The first is a precursor for atomic layer or chemical vapour deposition, a fragment of one or the product of its earlier exchanges, and the other a co-reactant, etchant, by-product or radical that it may meet. Such reactions run where doses overlap, and are only analogues of those on a surface. The reaction was listed by rule, so the same pair may react faster in another way, and its molecules may never have been made. Each is taken as a monomer, though some, such as BH3 and many of Al's, dimerise. Formulas show which atoms are joined, and no multiple bonds.", "method": {"program": "PySCF 2.15.1, in Gaussian basis sets with density fitting. Elements beyond Kr have scalar-relativistic core potentials, and lighter ones no relativity.", "search": "The learned potential OrbMol-v2 searched each molecule's shapes, conformers and spins. It sought the path from random guesses with the bonds half made, and by drawing the free molecules together, and followed each saddle down on both sides. Isomers of one complex are taken to interconvert freely.", "structures": "The lowest few forms of each molecule and the lowest path's saddles were relaxed in ωB97X-D3(BJ), in def2-TZVP with def2-SVP on C and H. So were that path's intermediates, and the reactants' complex and the deepest one where the potential binds them by over 34 kJ/mol, in one whole spin. That functional also gave the harmonic vibrations (by finite differences), the dipoles, the Mayer bond orders and the Hirshfeld charges, whose free atoms are spherical, spin-restricted Hartree–Fock ones.", "energies": "Single points on those structures in def2-TZVPD, with no counterpoise correction. ωB97M-V is the main method, and each molecule has the spin that is lowest in it. Open shells are unrestricted, and so is a singlet saddle, pair's complex or molecule with a partly filled d shell, where ωB97X-D3(BJ) finds that lower. Those states were tested for stability only in that functional, from which the others start. The d⁰ molecules of Cr, Ru and Os were tested too, unless a doubt says otherwise, but are taken as open shells only where all four functionals prefer that by 8 kJ/mol or more, since exact exchange favours it. Other singlet molecules are restricted and untested. r²SCAN has no exact exchange, and usually puts barriers too low. Spin–orbit coupling is left out, but for the levels of free O, OH and halogen atoms, which are from separate first-order PBE0 runs in our DFT code.", "CCSD(T)": "On restricted Hartree–Fock orbitals with a frozen core, in def2-TZVPP, plus MP2's change on going to def2-QZVPP. It isn't extrapolated to a complete basis. Transition metals' outer s and p shells, and the d shells of Ga to Br and In to I, are correlated in these valence bases with no counterpoise correction, which overbinds their saddles and complexes (by up to 26 kJ/mol, or 39%, in a few tests in MP2).", "thermal_terms": "Ideal gases at 1 bar, of rigid rotors with unscaled harmonic vibrations, each in one conformer. The entropy of modes under about 100 cm⁻¹ is damped by Grimme's formula. All the methods share these terms.", "rates": "Transition-state theory from the free reactants over each saddle, with Eckart's tunnelling. That is in series with their meeting, as hard spheres 5 Å across, and with the products' parting, by detailed balance with such a meeting (or for a single product, with its falling apart at kT/h). They're forward rates, in the limit of high pressure, with any complex in a steady state. An error of 10 kJ/mol changes one eightfold at 300 °C. The shared entropies' error can be tenfold too, and isn't in the spread."}, "known_errors": ["Against measurements on small molecules, ωB97M-V missed three of our five marks. Its reaction enthalpies are off by 7 kJ/mol on average (8%) in 27 cases with no transition metal, which passed, and by 20 (24%) in 14 with one, which missed. Its 16 rates of abstraction are off threefold on average, which passed. Its 12 other rates are off twentyfold, and their changes between like cases by 106%, which missed. The worst are its only two of transition metals: Ti(NMe2)4 with NH3 is ten million times too slow, for no known reason, and Fe(CO)4 with H2, which changes spin, 20,000 times too fast. Its 20 activation energies are off by 7 kJ/mol (42%), which missed. In that order CCSD(T), which lacks that Ti case, is off by 6%, 16%, elevenfold, eightfold and 21%. Four more cases have no calculated rate. Nearly all the rates are of silanes and germanes, and none is of Mo, W, Ru, Rh or Ir, nor of an exchange between centres, a silylation, an addition to an oxo or a transfer of O.", "In 47 random cases with a rate, most of them small, a separate search from other random starts gave one over ten times higher in 1 (2%), by 300,000 times, and over ten times lower in 2.", "DFT refines only the potential's lowest saddle for a stage, unless that fails. "], "molecules": {"RhCl(PF3)2": {"spin": "singlet", "charges_e": ["Rh +0.13"], "dipole_D": 2.99, "symmetry_number": 1}, "NH3": {"spin": "singlet", "reacting_bonds": ["N–H 1.01 Å, order 1.00"], "charges_e": ["N -0.33"], "dipole_D": 1.7, "symmetry_number": 3}, "RhH(NH2)Cl(PF3)2": {"spin": "singlet", "reacting_bonds": ["Rh–N 1.93 Å, order 1.02", "Rh–H 1.52 Å, order 0.89"], "charges_e": ["Rh +0.25"], "dipole_D": 4.02, "symmetry_number": 1}}, "the_parted_bond_in_the_product": "N–H 2.94 Å, order 0.05", "reaction_enthalpy_at_298_K_kJ_mol": {"ωB97M-V": 22.2, "PW6B95-D3(BJ)": 28.3, "PBE0-D3(BJ)": 16.8, "r²SCAN-D4": -8.2, "CCSD(T)": 14.3, "range": "36.5 kJ/mol, 203% of their mean size", "signs": "differ"}, "of_which_zero_point_kJ_mol": 1.5, "reaction_entropy_at_298_K_J_mol_K": -152.4, "ωB97M-V_reaction_free_energy_at_1_bar_kJ_mol": {"100 °C": 79.1, "200 °C": 94.1, "300 °C": 108.9, "400 °C": 123.4}, "paths": [{"whole_spin": "singlet", "tries": 192, "path": "The lowest found. A lower one may exist.", "stages": [{"saddle_between": "the reactants' complex and the product, by descents in DFT", "imaginary_mode_cm-1": "878i", "enthalpy_over_the_free_reactants_at_298_K_kJ_mol": {"ωB97M-V": 52.5, "PW6B95-D3(BJ)": 55.7, "PBE0-D3(BJ)": 44.9, "r²SCAN-D4": 22.1, "CCSD(T)": 42.5, "range": "33.6 kJ/mol, 77% of their mean size", "signs": "agree"}, "of_which_zero_point_kJ_mol": -2.7, "entropy_at_298_K_J_mol_K": -157.6, "parting": ["N–H 1.77 Å, order 0.31"], "forming": ["Rh–N 1.98 Å, order 0.80", "Rh–H 1.55 Å, order 0.70"], "charge_on_the_first_reactants_atoms_e": 0.08, "structure_Å": "Rh 0.00 0.00 0.00; Cl 0.66 1.71 1.44; F -3.13 0.59 -0.74; P -1.90 1.10 0.08; F -1.95 2.60 -0.34; F -2.58 1.20 1.47; F 0.20 -2.81 -1.48; P -0.67 -1.53 -1.35; F -0.83 -1.18 -2.86; F -2.05 -2.20 -1.11; N 1.74 -0.90 0.31; H 2.25 -0.52 1.10; H 0.15 -1.12 1.06; H 1.90 -1.89 0.23"}], "lowest_complexes_found": [{"what": "the reactants' complex", "enthalpy_over_the_free_reactants_at_298_K_kJ_mol": {"ωB97M-V": -150.5, "PW6B95-D3(BJ)": -143.8, "PBE0-D3(BJ)": -149.3, "r²SCAN-D4": -149.2, "range": "6.7 kJ/mol, 5% of their mean size", "signs": "agree"}, "entropy_at_298_K_J_mol_K": -148.8, "parting": ["N–H 1.02 Å, order 0.95"], "forming": ["Rh–N 2.15 Å, order 0.45", "Rh–H 2.57 Å, order 0.00"], "charge_on_the_first_reactants_atoms_e": -0.24}]}], "rates": {"°C": [100, 200, 300, 400], "log10_rate_constant_cm3_per_molecule_and_s": {"ωB97M-V": [-21.7, -20.0, -18.9, -18.0], "PW6B95-D3(BJ)": [-22.2, -20.4, -19.2, -18.3], "PBE0-D3(BJ)": [-20.7, -19.2, -18.2, -17.4], "r²SCAN-D4": [-17.5, -16.7, -16.1, -15.7], "CCSD(T)": [-20.3, -18.9, -18.0, -17.3], "range": [4.7, 3.7, 3.1, 2.6]}, "ωB97M-V_log10_chance_per_collision": [-12.5, -10.8, -9.7, -8.9], "ωB97M-V_limited_at_300_°C_by": "a saddle", "ωB97M-V_tunnelling_factor_at_the_highest_saddle": [1.7, 1.4, 1.2, 1.2]}, "doubts": ["A single product has to lose its energy in collisions, so at a reactor's low pressure the rate can be far lower, or the product may fall apart in another way.", "Some of these results are doubtful; see the notes after them."], "notes_on_the_results": {"doubts": ["At 100 °C and 1 bar a complex's free energy in ωB97M-V is 95 kJ/mol under both the free reactants' and the products'. So once collisions have cooled it the pair can be held there, and the products may come far more slowly than this rate, which counts only free reactants."]}, "run_times": ["search over shapes, conformers and spins, with the learned potential OrbMol-v2, 3 runs (4 to 14 atoms): 12 to 57 s each on 4 vCPUs (AMD EPYC, Intel Xeon).", "ωB97X-D3(BJ) relaxations and vibrations, and single points in four functionals, in PySCF, 3 runs (10 to 14 atoms): 1,484 to 2,158 s each on 16 vCPUs (AMD EPYC, Intel Xeon).", "ωB97X-D3(BJ) relaxations and vibrations, and single points in four functionals, in PySCF (4 atoms): 16 s on 4 vCPUs (AMD EPYC).", "search for a reaction's path, with the learned potential OrbMol-v2, 2 runs (14 atoms): 287 to 539 s each on 16 vCPUs (AMD EPYC).", "ωB97X-D3(BJ) saddle search and vibrations, and single points in four functionals, in PySCF (14 atoms): 3,184 s on 16 vCPUs (AMD EPYC).", "ωB97X-D3(BJ) relaxation of a complex, its vibrations, and single points in four functionals, in PySCF (14 atoms): 1,710 s on 16 vCPUs (AMD EPYC).", "CCSD(T) in a triple-zeta basis, and MP2 in that and a quadruple-zeta one, in PySCF, 3 runs (10 to 14 atoms): 4,893 to 13,500 s each on 32 vCPUs (AMD EPYC, Intel Xeon).", "CCSD(T) in a triple-zeta basis, and MP2 in that and a quadruple-zeta one, in PySCF (4 atoms): 8 s on 4 vCPUs (AMD EPYC)."]}